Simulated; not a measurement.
{"material": "R-3m LiCoO₂(10-14) on P2₁/c Ca₃WO₆(001)", "family": "junctions of semiconductors and insulators", "design": {"substrate": "Ca3WO6", "film": "LiCoO2", "fit": 1}, "method": "One abrupt interface between two stoichiometric slabs in vacuum, at 0 K, with the film strained to the substrate. Indices are on the axes of each space group's standard setting. Each crystal was relaxed beforehand in r²SCAN+rVV10 in VASP. The learned potential PET-MAD ranked its faces and endings, and with D3 chose the arrangement, and but for magnetic metals and some other magnets set the film's thinning and inner displacements and each slab's far face, which DFT holds as they are. r²SCAN+rVV10 in our DFT code (PAW, 480 eV, dipole correction) relaxed up to 6 Å on each side of the interface, and the same atoms of each slab alone, for up to three pairs of endings. The values are those of the pair with the highest work of separation less the cost of its two cuts, which is the potential's less what the bare slabs gain in DFT. Band edges are those of the unstrained bulk crystals in HSE06, plus any spin–orbit shift from r²SCAN in VASP, lined up by the atoms' potentials in each slab's middle, and followed to the interface along any field there.", "check_against_measurements": {"summary": "The valence offsets were compared with published measurements on 103 pairs, whatever face was measured, and the conduction offsets on 40, many of them derived from measured gaps. They were 0.91 and 0.93 eV off (root mean square). Half of the valence offsets were within 0.38 eV, but 19 missed by over 1 eV, and the worst by 3.9 eV. Sorted afterwards, those with a face that is said to be made neutral by a partly filled plane, or with a warning of a field, did no better than predicting no change, and those with a gap of over 6 eV were about 1.2 eV off. The work and the dipole are unchecked. About a fifth of the library was added after this comparison: most of its magnets, ordered alloys and semimetals, every crystal of over 24 atoms, and those with Pr, Nd or a noble gas.", "properties": {"valence offset": {"bar": "missed, with a mean error in a change of 0.92 eV, against a bar of 0.35 and 1.76 for predicting no change", "least_change_taken_as_resolved": "0.95 eV"}, "conduction offset": {"bar": "missed, with a mean error in a change of 0.70 eV, against a bar of 0.35 and 1.42 for predicting no change", "least_change_taken_as_resolved": "0.95 eV"}}}, "known_limit": "Our DFT code often warns that a k-mesh, which is shifted off Γ, lacks the crystal's symmetry. For 107 bulk crystals with that warning, the HSE06 gaps were within 0.1 eV of VASP's. Its effect on the slabs is untested.", "warnings": ["LiCoO₂ is taken to have no magnetic order, and so has no spin here, whether or not r²SCAN would give it a moment.", "Nothing tests how far the two crystals would react in time, or whether this interface could be grown. Other faces, endings or oxygen contents can give very different values."], "substrate": {"formula": "Ca3WO6", "space_group": "P2_1/c", "lattice_lengths_A": [5.518, 5.811, 9.664], "face": "(001)", "cells_in_the_ending": 1, "outer_planes_before_relaxing": "O₂, CaW at 0.6 Å, O₂ at 1.1 Å, Ca₂O at 2.5 Å", "on_the_relaxed_bare_face": "each element's outermost atom lies at a depth of 0.0 Å for O, 0.5 Å for Ca and 1.0 Å for W", "hse06_gap_eV": 4.62, "r2scan_rvv10_gap_without_spin_orbit_coupling_eV": 3.63, "spin_orbit_coupling_included": true, "bare_ionisation_energy_eV": 6.94, "bare_electron_affinity_eV": 2.32}, "film": {"formula": "LiCoO2", "space_group": "R-3m", "lattice_lengths_A": [2.803, 2.803, 13.86], "face": "(10-14)", "cells_in_the_ending": 1, "outer_planes_before_relaxing": "LiCoO₂, LiCoO₂ at 2.1 Å", "on_the_relaxed_bare_face": "each element's outermost atom lies at a depth of 0.0 Å for O, 0.0 Å for Li and 0.1 Å for Co", "note": "The lattice lengths are the unstrained crystal's, and the bare levels the strained film's.", "hse06_gap_eV": 4.25, "r2scan_rvv10_gap_without_spin_orbit_coupling_eV": 1.92, "spin_orbit_coupling_included": false, "bare_ionisation_energy_eV": 6.37, "bare_electron_affinity_eV": 2.11}, "fit": "2 cells of LiCoO₂(10-14) on 1 of Ca₃WO₆(001), with [1-210] along [100], in 32.1 Å² and 122 atoms; the film is strained by +3.0% and −1.6% in the plane and −0.6% along its normal", "values": {"valence_offset_eV": 1.04, "conduction_offset_eV": 0.68, "work_of_separation_J_per_m2": 1.59, "shortest_distance_across_A": 1.92, "interface_dipole_eV": 0.47, "alignment": "staggered (type II), with the lower conduction edge in Ca₃WO₆ and the higher valence edge in LiCoO₂"}, "standard_errors": {}, "definitions": {"valence_offset_eV": "The film's valence edge less the substrate's.", "conduction_offset_eV": "The film's conduction edge less the substrate's.", "work_of_separation_J_per_m2": "The energy to part the interface into two relaxed slabs, with the film still strained.", "shortest_distance_across_A": "The shortest distance between an atom of the substrate and one of the film.", "interface_dipole_eV": "How far joining raises the film's levels against the substrate's, from where a common vacuum level puts them."}, "search": ["the learned potential PET-MAD, with D3's dispersion, relaxed 32 placings of 2 pairs of endings, and has a work of separation of 1.56 J/m² for this one", "Ca₃WO₆ ends, before relaxing and in one cell of its face, in O₂, CaW at 0.6 Å, O₂ at 1.1 Å, Ca₂O at 2.5 Å", "LiCoO₂ ends, before relaxing and in one cell of its face, in LiCoO₂, LiCoO₂ at 2.1 Å"], "other_endings": ["in the same DFT with Ca₃WO₆ ending in Ca₂O, O at 0.4 Å, O₂ at 1.7 Å, CaW at 2.2 Å, which ranks 0.24 J/m² behind: valence offset +0.53 eV, conduction offset +0.17 eV, dipole +0.77 eV and work of separation 1.35 J/m², with a bare ionisation energy of 6.13 eV for Ca₃WO₆ and Co–O nearest across (its joined cell's furthest atom, of Ca, moved 0.34 Å)"], "bonding": "shortest distance across 1.92 Å (Co–O, the film's atom first); contacts within 1.17 times their covalent radii and 0.7 Å of both atoms' shortest: Co–O 6.2 per nm² at 1.92–2.10 Å, Li–O 3.1 per nm² at 2.01 Å, O–W 3.1 per nm² at 2.10 Å, O–Ca 3.1 per nm² at 2.29 Å", "structure": {"cell_A": [[5.518, 0.0, 0.0], [0.0, 5.811, 0.0], [0.0, 0.0, 50.4]], "symbols": "O Ca Ca O O O Ca W O O O Ca Ca O O O Ca W O O O Ca Ca O O O Ca W O O O Ca Ca O O O Ca W O O O Ca Ca O O O Ca W O O O Li Co O O Li Co O O Li Co O O Li Co O O Li Co O O Li Co O O Li Co O O Li Co O O Li Co O O Li Co O O Li Co O O Li Co O O Li Co O O Li Co O O Li Co O O Li Co O O Li Co O O Li Co O", "substrate_atoms": 50, "positions_from_the_learned_potential_A": [[0.67, 5.48, 7.14], [2.68, 0.31, 7.48], [0.25, 3.37, 7.51], [2.39, 2.6, 7.47], [3.77, 4.55, 8.76], [4.56, 1.98, 8.94], [0.07, 0.02, 9.27], [2.93, 2.91, 9.27], [1.3, 3.88, 9.65], [2.03, 1.23, 9.75], [3.48, 3.2, 11.09], [0.18, 2.56, 11.22], [2.76, 5.46, 11.32], [4.96, 0.32, 11.48], [0.99, 4.21, 12.7], [1.65, 1.02, 12.86], [2.83, 2.91, 13.26], [0.07, 0.0, 13.26], [4.02, 4.8, 13.67], [4.67, 1.6, 13.83], [0.7, 5.5, 15.06], [2.91, 0.35, 15.21], [5.49, 3.25, 15.3], [2.18, 2.59, 15.45], [3.73, 4.51, 16.68], [4.38, 1.89, 16.84], [0.05, 0.0, 17.25], [2.81, 2.91, 17.25], [1.24, 3.92, 17.65], [1.89, 1.3, 17.81], [3.44, 3.22, 19.04], [0.13, 2.56, 19.19], [2.7, 5.46, 19.29], [4.91, 0.31, 19.43], [0.95, 4.21, 20.66], [1.57, 1.01, 20.84], [2.82, 2.86, 21.16], [0.01, 5.78, 21.23], [3.94, 4.79, 21.62], [4.62, 1.56, 21.9], [0.64, 5.44, 23.02], [2.8, 0.27, 23.18], [5.45, 3.2, 23.37], [2.24, 2.61, 23.33], [3.82, 4.42, 24.58], [4.24, 1.89, 25.26], [5.46, 0.05, 25.2], [2.66, 3.01, 25.1], [1.31, 4.14, 25.42], [1.62, 1.45, 25.46], [2.88, 0.5, 43.25], [1.5, 4.77, 43.26], [1.5, 1.76, 43.16], [2.88, 3.11, 43.16], [1.5, 1.93, 41.34], [2.88, 0.27, 41.27], [2.88, 3.23, 41.24], [4.26, 4.54, 41.17], [2.88, 3.33, 39.32], [1.5, 1.75, 39.26], [1.5, 4.65, 39.26], [2.88, 0.16, 39.19], [1.5, 4.77, 37.34], [2.88, 3.18, 37.28], [2.88, 0.28, 37.28], [4.26, 1.59, 37.21], [2.88, 0.39, 35.37], [1.5, 4.62, 35.31], [1.5, 1.71, 35.3], [2.88, 3.03, 35.24], [1.5, 1.83, 33.39], [2.88, 0.24, 33.33], [2.88, 3.14, 33.33], [4.26, 4.46, 33.26], [2.88, 3.25, 31.42], [1.5, 1.65, 31.35], [1.5, 4.58, 31.35], [2.88, 0.09, 31.29], [1.5, 4.69, 29.45], [2.85, 3.06, 29.38], [2.88, 0.19, 29.36], [4.25, 1.5, 29.25], [2.9, 0.27, 27.47], [1.44, 4.41, 27.39], [1.5, 1.59, 27.37], [2.89, 2.96, 27.21], [0.12, 0.5, 43.25], [4.26, 4.77, 43.26], [4.26, 1.76, 43.16], [0.12, 3.11, 43.16], [4.26, 1.93, 41.34], [0.12, 0.27, 41.27], [0.12, 3.23, 41.24], [1.5, 4.54, 41.17], [0.12, 3.33, 39.32], [4.26, 1.75, 39.26], [4.26, 4.65, 39.26], [0.12, 0.16, 39.19], [4.26, 4.77, 37.34], [0.12, 3.18, 37.28], [0.12, 0.28, 37.28], [1.5, 1.59, 37.21], [0.12, 0.39, 35.37], [4.26, 4.62, 35.31], [4.26, 1.71, 35.3], [0.12, 3.03, 35.24], [4.26, 1.83, 33.39], [0.12, 0.24, 33.33], [0.12, 3.14, 33.33], [1.5, 4.46, 33.26], [0.12, 3.25, 31.42], [4.25, 1.66, 31.36], [4.26, 4.57, 31.35], [0.12, 0.09, 31.28], [4.26, 4.68, 29.46], [0.13, 3.06, 29.38], [0.12, 0.19, 29.37], [1.51, 1.5, 29.28], [0.11, 0.29, 27.48], [4.27, 4.36, 27.55], [4.27, 1.64, 27.35], [0.12, 2.9, 27.48]], "relaxed_positions_A": [[0.67, 5.48, 7.14], [2.68, 0.31, 7.48], [0.25, 3.37, 7.51], [2.39, 2.6, 7.47], [3.77, 4.55, 8.76], [4.56, 1.98, 8.94], [0.07, 0.02, 9.27], [2.93, 2.91, 9.27], [1.3, 3.88, 9.65], [2.03, 1.23, 9.75], [3.48, 3.2, 11.09], [0.18, 2.56, 11.22], [2.76, 5.46, 11.32], [4.96, 0.32, 11.48], [0.99, 4.21, 12.7], [1.65, 1.02, 12.86], [2.83, 2.91, 13.26], [0.07, 0.0, 13.26], [4.02, 4.8, 13.67], [4.67, 1.6, 13.83], [0.7, 5.5, 15.06], [2.91, 0.35, 15.21], [5.49, 3.25, 15.3], [2.18, 2.59, 15.45], [3.73, 4.51, 16.68], [4.38, 1.89, 16.84], [0.05, 0.0, 17.25], [2.81, 2.91, 17.25], [1.24, 3.92, 17.65], [1.89, 1.3, 17.81], [3.44, 3.22, 19.04], [0.13, 2.56, 19.19], [2.7, 5.46, 19.29], [4.91, 0.31, 19.43], [0.95, 4.21, 20.66], [1.56, 1.02, 20.83], [2.82, 2.87, 21.19], [0.01, 5.78, 21.24], [3.92, 4.82, 21.59], [4.63, 1.57, 21.91], [0.63, 5.44, 23.01], [2.8, 0.27, 23.21], [5.48, 3.17, 23.41], [2.25, 2.61, 23.34], [3.85, 4.41, 24.56], [4.24, 1.87, 25.27], [5.46, 0.04, 25.21], [2.68, 3.01, 25.11], [1.34, 4.18, 25.42], [1.6, 1.48, 25.45], [2.88, 0.49, 43.25], [1.5, 4.76, 43.25], [1.5, 1.75, 43.16], [2.88, 3.1, 43.16], [1.5, 1.92, 41.33], [2.87, 0.26, 41.27], [2.88, 3.22, 41.24], [4.26, 4.53, 41.16], [2.87, 3.32, 39.32], [1.5, 1.74, 39.26], [1.5, 4.64, 39.25], [2.88, 0.15, 39.19], [1.5, 4.76, 37.34], [2.88, 3.17, 37.28], [2.87, 0.27, 37.28], [4.25, 1.58, 37.21], [2.87, 0.38, 35.36], [1.5, 4.61, 35.3], [1.5, 1.7, 35.3], [2.88, 3.02, 35.24], [1.5, 1.82, 33.39], [2.88, 0.23, 33.33], [2.87, 3.14, 33.32], [4.25, 4.45, 33.26], [2.88, 3.25, 31.42], [1.5, 1.65, 31.36], [1.5, 4.57, 31.35], [2.88, 0.08, 31.29], [1.5, 4.69, 29.45], [2.85, 3.06, 29.4], [2.88, 0.19, 29.35], [4.24, 1.5, 29.25], [2.89, 0.28, 27.46], [1.44, 4.42, 27.41], [1.49, 1.59, 27.36], [2.89, 2.96, 27.2], [0.12, 0.49, 43.25], [4.26, 4.76, 43.25], [4.25, 1.75, 43.16], [0.12, 3.1, 43.16], [4.26, 1.92, 41.33], [0.11, 0.26, 41.27], [0.12, 3.22, 41.24], [1.5, 4.53, 41.16], [0.12, 3.32, 39.32], [4.26, 1.74, 39.26], [4.25, 4.64, 39.25], [0.12, 0.15, 39.19], [4.25, 4.76, 37.34], [0.12, 3.17, 37.28], [0.12, 0.27, 37.28], [1.5, 1.58, 37.21], [0.12, 0.38, 35.36], [4.26, 4.61, 35.3], [4.25, 1.7, 35.3], [0.12, 3.02, 35.24], [4.25, 1.82, 33.39], [0.12, 0.23, 33.33], [0.12, 3.14, 33.32], [1.5, 4.45, 33.26], [0.12, 3.25, 31.42], [4.25, 1.65, 31.36], [4.25, 4.57, 31.35], [0.12, 0.08, 31.28], [4.25, 4.68, 29.46], [0.13, 3.06, 29.38], [0.12, 0.19, 29.37], [1.51, 1.5, 29.28], [0.11, 0.29, 27.48], [4.27, 4.38, 27.56], [4.27, 1.64, 27.35], [0.11, 2.9, 27.46]], "largest_force_eV_per_A": 0.033}, "run_times": ["structure search with the learned potential PET-MAD and D3 (122 atoms): 307 s on 16 vCPUs (AMD EPYC).", "r²SCAN+rVV10 potentials and edges of a bulk crystal in our DFT code, 2 runs (4 to 20 atoms): 6 to 10 s each on 16 vCPUs (AMD EPYC, Intel Xeon).", "HSE06 band edges of a bulk crystal in our DFT code (20 atoms): 14 s on 60 vCPUs (Intel Xeon).", "HSE06 band edges of a bulk crystal in our DFT code (4 atoms): 6 s on 16 vCPUs (AMD EPYC).", "r²SCAN+rVV10 relaxation of a slab in our DFT code, 5 runs (50 to 122 atoms): 65 to 620 s each on 16 vCPUs (AMD EPYC, Intel Xeon).", "r²SCAN+rVV10 single point of a slab in our DFT code, 5 runs (50 to 122 atoms): 27 to 160 s each on 16 vCPUs (AMD EPYC, Intel Xeon)."]}